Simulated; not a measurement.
{"property": "local vibrational modes of a defect", "host": "monoclinic HfO₂", "formula": "HfO2", "defect": "F on a site of O", "symbol": "F_O", "charge": "-1", "space_group_of_the_host": "P2_1/c", "series": ["Local modes of an atom on a site of O in monoclinic HfO₂", "Local modes of F_O in monoclinic HfO₂, by charge", "Local modes of F_O(-1) across hosts"], "method": "Every value is calculated by DFT, and not measured, in the plane-wave PAW program VASP 6.6.1, and is in the meta-GGA r²SCAN unless it's under another method's name. The cell has 96 sites, on the lattice of r²SCAN in our DFT code, with one mean-value k-point, a cutoff of 500 eV and the PAW files F_GW_new, Hf_sv_GW and O_GW_new. Its charge has a uniform background, and its forces no correction for that. Each run began with a rough one in PBEsol, from neutral atoms, whose mismatch in charge can set off a BRMIX warning there. The form and spin that it starts from were the lowest at this charge in HSE06, in a search of many sites, shapes and spins in our DFT code, on an earlier build, in which this charge is stable for some Fermi levels. That leaves out states whose carrier spreads into the host's bands. Such a search misses a lower form in about 4% of cases. r²SCAN relaxed that start, and moved the light atom (F#1) by ±0.02 Å along three axes. The other force constants began as the perfect supercell's in r²SCAN, with guessed springs for new bonds. Those that a local mode needs were then calculated, by further moves along it, until at least 95% of it lay along calculated moves. That analysis is by our own code. To compare methods, the screened hybrid HSE06 and the GGAs PBEsol and RPBE were each set to relax the defect in that cell, and to move one light atom there along its stiffest axis. All keep that one lattice. Each method's own would change its values. There is no dispersion term, spin–orbit coupling, temperature or zero-point expansion of the lattice.", "lab_check": "For modes of heavier atoms, r²SCAN passed a check against 45 measured lines in semiconductors, with none in an oxide. It found no mode for one. Its harmonic values of the rest were 2.0% off on average and 9% at worst, and its changes between defects in one host were 8% off, with the right sign in 269 of the 270 that were over 3%. HSE06 was about 2% off, and PBEsol and RPBE 3 to 4% too low. Over both H and heavier atoms, 45 isotope shifts were 4.6% off. Most of the measured lines were read in abstracts, reviews and tables, and no mode in a gap of the host's bands was among them.", "known_error": "In 95 defects in oxides, nitrides and other crystals with wide gaps, a cell of about twice this size changed local modes by 0.5% on average and 2.6% at most, but for one that relaxed otherwise. A 2×2×2 k-mesh changed those of about 120 defects by 0.2% on average and 3% at most. Harder PAW files at 950 eV changed 115 defects' modes by 0.5% on average and 7% at most. Moving every atom changed three defects' by at most 0.2%. A mode near a band's edge can count as local in one cell and not in another, and one can be missed if it's weakly localised, above all in a gap, or if it lies mostly on a displaced neighbour. Under 1,000 cm⁻¹ HSE06's values, which come from its forces, are now and then rough. ", "definitions": "A local mode here lies outside the perfect crystal's phonon bands (over 1% above their top, or in a gap and 2.5% clear of them), and has at least 30% of its kinetic energy on the light atoms and their neighbours. The defect's other atoms may have modes of their own, which are given apart, and only where they were calculated and lie over 2% above the bands. The point group is that of the atoms within about 3 Å of the defect, to 0.05 Å. Modes that it makes degenerate are given as one, at their mean, since the cell's shape and its k-points can split them, and can lower the point group too. Wavenumbers are harmonic unless they're called anharmonic, and are for each element's commonest isotope. Whether a mode shows in infrared absorption or Raman scattering isn't calculated. A light atom's force constants and own wavenumbers are with every other atom held, along its three principal axes, and aren't lines of a spectrum. Its quartiles are those of the wavenumbers among which its kinetic energy along that axis is shared once all atoms move. Inside the host's bands these are rough, since they rest mostly on the perfect crystal's force constants, and are no sharp lines. A small v is a vacancy.", "notes": ["In the search this charge was stable over less than 0.15 eV of Fermi levels in HSE06 and not stable in r²SCAN, so it may not occur in equilibrium."], "structure_in_r²SCAN": {"shape": "One F lies on a 3-fold site of O, with 3 Hf at 2.16 to 2.26 Å and 6 O at 2.48 to 2.79 Å.", "point_group": "C1", "atoms_Å": {"F#1": "0.000 0.000 0.000", "Hf#2": "-1.259 -1.609 0.705", "Hf#3": "1.851 1.241 0.180", "Hf#4": "-0.793 0.672 -2.011", "O#5": "-2.242 -0.495 -0.945", "O#6": "0.963 1.654 -1.649"}, "largest_force_left_eV/Å": 0.004}, "electrons_in_r²SCAN": {"net_spin_μB": 0, "least_gap_within_one_spin_at_the_k_point_eV": 0.4, "energies_of_other_net_spins_above_it_unrelaxed_eV": {"2 μB": 0.33}}, "top_of_the_host's_phonon_bands_in_r²SCAN": "820 cm⁻¹, from the force constants of a perfect cell of 144 sites. Those lack the long-range field of the longest longitudinal optical waves, which may lie higher, or in a gap. Without that field a gap among the optical bands can also close, and a mode in it then isn't listed.", "local_modes": "In r²SCAN none was found about F#1, whose motion is shared among the host's own modes, or only weakly localised.", "light_atoms_in_r²SCAN": [{"atom": "F#1", "neighbours_Å": {"Hf#2": 2.161, "Hf#3": 2.236, "Hf#4": 2.264, "O#5": 2.483, "O#6": 2.526}, "principal_axes": [{"axis": "-0.69 -0.69 0.21", "force_constant_eV/Å²": 13.7, "own_wavenumber_cm⁻¹": 442, "quartiles_cm⁻¹": [380, 420, 490]}, {"axis": "0.48 -0.22 0.85", "force_constant_eV/Å²": 8.56, "own_wavenumber_cm⁻¹": 350, "quartiles_cm⁻¹": [290, 310, 390]}, {"axis": "-0.54 0.69 0.49", "force_constant_eV/Å²": 3.29, "own_wavenumber_cm⁻¹": 217, "quartiles_cm⁻¹": [160, 200, 220]}]}], "own_wavenumber_of_F#1_along_its_stiffest_axis": {"by_method_cm⁻¹": {"r²SCAN": 442, "HSE06": 430, "PBEsol": 451, "RPBE": 444}, "methods'_range_as_%_of_their_mean": 4.6}, "bonds_by_method_Å": {"mean from F#1 to Hf#2 and Hf#3": {"r²SCAN": 2.199, "HSE06": 2.21, "PBEsol": 2.168, "RPBE": 2.201}}, "host_crystal": {"primitive_cell_Å": ["5.1136 0.0000 -0.0068", "0.0000 5.1816 0.0000", "-0.8647 0.0000 5.2237"], "supercell_matrices": {"96 sites": [[0, 0, -2], [2, 0, 1], [-1, -2, 0]]}}, "run_times": ["r²SCAN relaxation, force constants and local modes, in VASP, in the small cell (96 atoms): 2,285 s on 16 vCPUs (AMD EPYC).", "HSE06 relaxation and displacements, in VASP, in the small cell (96 atoms): 4,930 s on 32 vCPUs (Intel Xeon).", "PBEsol relaxation and displacements, in VASP, in the small cell (96 atoms): 1,694 s on 16 vCPUs (AMD EPYC).", "RPBE relaxation and displacements, in VASP, in the small cell (96 atoms): 1,069 s on 16 vCPUs (AMD EPYC).", "r²SCAN single point at another spin, in VASP, in the small cell (96 atoms): 227 s on 32 vCPUs (Intel Xeon)."]}